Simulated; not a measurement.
{"property": "how strain changes a point defect's energies", "host": "SiGe ordered as zinc blende", "formula": "SiGe", "defect": "an interstitial vanadium", "symbol": "V_i", "method": "Plane-wave PAW DFT, in a supercell of 256 sites with one k-point away from Γ, Gaussian smearing of 0.01 eV and no symmetry, at 0 K and without vibrations, dispersion or spin–orbit coupling. Each charge starts from its own lowest site, structure and spin, which a search of many sites, rebonded shapes and random moves had found in r²SCAN and HSE06, without strain. Other low shapes or spins were tried again here, and any that came lower was taken. HSE06 relaxed the atoms to 0.005 eV/Å without strain, and to 0.01 at each strain of the series. DD-r²SCAN and r²SCAN each moved the atoms again, without strain. Each method has its own lattice and elastic constants, and its cutoff's middle is 390 eV in HSE06, 450 eV in DD-r²SCAN and 450 eV in r²SCAN. DD-r²SCAN is a dielectric-dependent global hybrid on r²SCAN, whose 7.7% of exact exchange is the inverse of r²SCAN's optical permittivity. G₀W₀ gives only the slope of the host's gap, on r²SCAN's orbitals and lattice and among 6×6×6 k-points. Each relaxed cell was searched for lower electronic states, with an open shell's net spin held. A strained one starts from the unstrained structure and magnetic order, so another form may come lower under strain. Dipoles come from the stress less the perfect supercell's, averaged over the defect's own symmetry. Charged formation energies have Kumagai and Oba's correction, with r²SCAN's static permittivity and its slope in the strain. Their dipoles take the band edge's own slope, in place of the program's estimated offset.", "known_error": "Against measurements, and as a share of their mean size, HSE06 missed the volumes of 12 dopants in Si, Ge, GaAs and diamond by 20% on average, the pressure shifts of 16 levels in Si, Ge, GaAs and InP by 19%, and the traceless dipoles of 6 defects in Si and diamond by 26%, with every clear sign right. Most of those levels' shifts are largely the band's own. No other host was checked, and so no oxide or nitride.", "definitions": "Strain and stress are positive in tension. The conventional cell's a lies along x and its b in the plane of x and y, and tensors are listed as xx, yy, zz, yz, xz and xy. The elastic dipole is minus the formation energy's slope in the strain, with the atoms' chemical potentials fixed. The relaxation volume is that energy's slope in the pressure, where 1 Å³ is 6.24 meV/GPa. It's the crystal's change of volume at a fixed number of sites. An atom's listed neighbours are only its nearest, and may leave out bonds that are over about a tenth longer. A charged defect's values depend on where its electrons go, and have the Fermi level tied to the valence band's top unless they name the conduction band. Where a strain splits either edge, dipoles and slopes take its mean, while the series takes the highest valence state and the lowest conduction one. Under biaxial strain the crystal is a film on the named plane with a free face, and under uniaxial stress a bar along the named direction with free sides, both by linear elasticity. Slopes are for the printed orientation under each equivalent plane or direction. The series takes at each sign the one that lowers the energy most, as if the defect could turn. Each charge is oriented and turned by itself, so the difference of two charges' printed slopes needn't be a level's.", "notes": ["At the charge +1: Another spin lay close in the search, so the spin is uncertain.", "At the charge 0: Another spin lay close in the search, so the spin is uncertain."], "host_crystal": {"space_group": "F-43m", "a_b_c_Å": {"HSE06": [5.551, 5.551, 5.551]}, "volume_per_atom_Å3": {"HSE06": 21.38}, "bulk_modulus_GPa": {"HSE06": 85}, "elastic_constants_in_HSE06_GPa": {"C11": 150, "C12": 53, "C44": 76}, "band_gap_eV": {"HSE06": 1.1}, "gap_under_pressure_meV_per_GPa": {"HSE06": -17.6, "G₀W₀": -11.4}, "dipole_to_add_per_unit_charge_for_the_conduction_band_in_HSE06_eV": [-1.5, -1.5, -1.5, 0.0, 0.0, 0.0]}, "states": [{"charge": 2, "net_spin_μB": 3, "structure_in_HSE06": {"point_group_within_0.04_Å": "-43m", "in_words": "One V lies between the sites, with 4 Si at 2.52 Å and 6 Ge at 2.82 Å. The largest moments, in μB, are 2.30 on V.", "nearest_atoms_Å": ["V 0.00 0.00 0.00", "Si -1.45 -1.45 1.45", "Si 1.45 1.45 1.45", "Si 1.45 -1.45 -1.45", "Si -1.45 1.45 -1.45", "Ge 0.00 0.00 2.82", "Ge 0.00 0.00 -2.82", "Ge 0.00 -2.82 0.00", "Ge 2.82 0.00 0.00", "Ge -2.82 0.00 0.00", "Ge 0.00 2.82 0.00"]}, "Bader_charges_and_volumes_in_HSE06": "V +0.99 e and 12.2 Å³; the perfect host's Ge -0.29 e and 23.2 Å³; the perfect host's Si +0.29 e and 19.6 Å³", "elastic_dipole_eV": {"HSE06": [5.8, 5.8, 5.8, 0.0, 0.0, 0.0]}, "relaxation_volume_Å3": {"HSE06": 10.8}, "relaxation_volume_with_the_Fermi_level_at_the_conduction_band_Å3": {"HSE06": 5.2}}, {"charge": 1, "net_spin_μB": 4, "structure_in_HSE06": {"point_group_within_0.04_Å": "-42m", "in_words": "One V lies between the sites, with 4 Si at 2.51 Å and 6 Ge at 2.81 to 2.82 Å. The largest moments, in μB, are 2.74 on V, 0.10 on Si, 0.10 on Si and 0.10 on Si.", "nearest_atoms_Å": ["V 0.00 0.00 0.00", "Si -1.45 -1.45 1.44", "Si 1.45 1.45 1.44", "Si 1.45 -1.45 -1.44", "Si -1.45 1.45 -1.44", "Ge 0.00 0.00 2.81", "Ge 0.00 0.00 -2.81", "Ge 0.00 -2.82 0.00", "Ge 2.82 0.00 0.00", "Ge -2.82 0.00 0.00", "Ge 0.00 2.82 0.00"]}, "Bader_charges_and_volumes_in_HSE06": "V +0.83 e and 12.5 Å³", "elastic_dipole_eV": {"HSE06": [5.7, 5.7, 4.4, 0.0, 0.0, 0.0]}, "relaxation_volume_Å3": {"HSE06": 9.9}, "relaxation_volume_with_the_Fermi_level_at_the_conduction_band_Å3": {"HSE06": 7.1}}, {"charge": 0, "net_spin_μB": 1, "structure_in_HSE06": {"point_group_within_0.04_Å": "3m", "in_words": "One V lies between the sites, with 4 Si at 2.42 to 2.53 Å and 6 Ge at 2.79 to 2.84 Å. The largest moments, in μB, are 0.96 on V.", "nearest_atoms_Å": ["V 0.00 0.00 0.00", "Si 1.41 1.41 1.37", "Si -1.37 1.41 -1.41", "Si 1.41 -1.37 -1.41", "Si -1.46 -1.46 1.46", "Ge -0.03 -0.03 2.79", "Ge -0.03 -2.79 0.03", "Ge -2.79 -0.03 0.03", "Ge -0.01 -0.01 -2.84", "Ge 2.84 -0.01 0.01", "Ge -0.01 2.84 0.01"]}, "Bader_charges_and_volumes_in_HSE06": "V +0.70 e and 12.8 Å³", "elastic_dipole_eV": {"HSE06": [1.9, 1.9, 1.9, -0.7, -0.7, 0.7]}, "relaxation_volume_Å3": {"HSE06": 3.6}}], "levels": [{"transition": "(+2/+1)", "above_the_valence_band_eV": {"HSE06": 0.42}, "growth_of_its_distance_from_the_valence_band_meV_per_GPa": {"HSE06": -6}, "growth_of_its_distance_from_the_conduction_band_meV_per_GPa": {"HSE06": -12}}, {"transition": "(+1/0)", "above_the_valence_band_eV": {"HSE06": 1.05}, "growth_of_its_distance_from_the_valence_band_meV_per_GPa": {"HSE06": -39}, "growth_of_its_distance_from_the_conduction_band_meV_per_GPa": {"HSE06": 21}}], "agreement_of_the_methods": "Each of the defect's volumes and slopes has 3 methods. Of the 17 that aren't close to zero, they agree on every sign, and their range is a median 10% of the largest size. They agree on the order of the charges' volumes.", "series_in_HSE06": {"hydrostatic_pressure": {"volume_change_%": [-1.5, 0.0, 1.5], "pressure_GPa": [1.32, 0.0, -1.23], "band_gap_eV": [1.074, 1.096, 1.118], "charge_+2": {"change_in_formation_energy_meV": [87, 0, -83], "the_same_at_the_conduction_band_meV": [42, 0, -40], "mean_distance_from_V_to_its_4_nearest_Si_Å": [2.506, 2.516, 2.526]}, "charge_+1": {"change_in_formation_energy_meV": [80, 0, -76], "the_same_at_the_conduction_band_meV": [58, 0, -55], "mean_distance_from_V_to_its_4_nearest_Si_Å": [2.501, 2.51, 2.519]}, "charge_0": {"change_in_formation_energy_meV": [30, 0, -28], "mean_distance_from_V_to_its_4_nearest_Si_Å": [2.438, 2.447, 2.455]}, "(+2/+1)_above_the_valence_band_eV": [0.409, 0.416, 0.423], "(+1/0)_above_the_valence_band_eV": [1.002, 1.053, 1.101]}, "biaxial_strain_on_(0 0 1)_unless_another_is_named": {"strain_%": [-2.0, -1.0, 0.0, 1.0, 2.0], "stress_GPa": [-3.53, -1.71, 0.0, 1.6, 3.09], "volume_change_per_unit_strain": 1.29, "band_gap_eV": [0.855, 0.977, 1.096, 0.923, 0.755], "what_spin–orbit_coupling_would_add_to_that_rise_meV": [1, 0, 0, -29, -40], "charge_+2": {"change_in_formation_energy_meV": [350, 170, 0, 104, 206], "the_same_at_the_conduction_band_meV": [-133, -69, 0, -243, -477], "mean_distance_from_V_to_its_4_nearest_Si_Å": [2.499, 2.507, 2.516, 2.524, 2.533]}, "charge_+1": {"plane": ["(0 1 0)", "(0 1 0)", null, "(0 0 1)", "(0 0 1)"], "change_in_formation_energy_meV": [204, 103, 0, 8, 17], "the_same_at_the_conduction_band_meV": [-37, -16, 0, -165, -324], "mean_distance_from_V_to_its_4_nearest_Si_Å": [2.49, 2.501, 2.51, 2.516, 2.523]}, "charge_0": {"change_in_formation_energy_meV": [21, 18, 0, -31, -73], "mean_distance_from_V_to_its_4_nearest_Si_Å": [2.432, 2.439, 2.447, 2.454, 2.463]}, "(+2/+1)_above_the_valence_band_eV": [0.27, 0.35, 0.416, 0.32, 0.227], "(+1/0)_above_the_valence_band_eV": [0.87, 0.968, 1.053, 1.013, 0.962], "notes": ["At -2%, +1% and +2%, (+1/0) lies in the conduction band, so the charge 0 isn't stable in the gap there, though the supercell holds it."]}, "uniaxial_stress_along_[1 1 0]_unless_another_is_named": {"strain_%": [-1.0, 0.0, 1.0], "stress_GPa": [-1.62, 0.0, 1.55], "volume_change_per_unit_strain": 0.62, "band_gap_eV": [0.991, 1.096, 1.006], "what_spin–orbit_coupling_would_add_to_that_rise_meV": [-24, 0, -8], "charge_+2": {"change_in_formation_energy_meV": [178, 0, 48], "the_same_at_the_conduction_band_meV": [-33, 0, -133], "mean_distance_from_V_to_its_4_nearest_Si_Å": [2.512, 2.516, 2.52]}, "charge_+1": {"direction": ["[1 0 -1]", null, "[1 1 0]"], "change_in_formation_energy_meV": [98, 0, 2], "the_same_at_the_conduction_band_meV": [-7, 0, -88], "mean_distance_from_V_to_its_4_nearest_Si_Å": [2.506, 2.51, 2.513]}, "charge_0": {"direction": ["[1 -1 0]", null, "[1 1 0]"], "change_in_formation_energy_meV": [3, 0, -25], "mean_distance_from_V_to_its_4_nearest_Si_Å": [2.444, 2.447, 2.452]}, "(+2/+1)_above_the_valence_band_eV": [0.337, 0.416, 0.371], "(+1/0)_above_the_valence_band_eV": [0.957, 1.053, 1.025], "notes": ["At +1%, (+1/0) lies in the conduction band, so the charge 0 isn't stable in the gap there, though the supercell holds it."]}}, "run_times": ["HSE06 relaxation and search for lower states of the perfect supercell, in the DFT code (256 atoms): 55 s on one H200.", "HSE06 relaxation and search for lower states, in the DFT code, 3 runs (257 atoms): 72 to 184 s each on one H100.", "HSE06 relaxations and searches for lower states under strain of the perfect supercell, in the DFT code, 5 runs (256 atoms): 92 to 180 s each on one H200.", "HSE06 relaxations and searches for lower states under strain, in the DFT code, 3 runs (257 atoms): 475 to 1,318 s each on one H100.", "r²SCAN relaxation and search for lower states of the perfect supercell, in the DFT code (256 atoms): 131 s on 32 vCPUs (AMD EPYC).", "r²SCAN relaxation, in the DFT code, 4 runs (257 atoms): 483 to 1,037 s each on 16 vCPUs (Intel Xeon).", "HSE06 relaxation, in the DFT code, 4 runs (257 atoms): 36 to 48 s each on one H100.", "HSE06 relaxations and searches for lower states under strain of the perfect supercell, in the DFT code (256 atoms): 205 s on one H100.", "DD-r²SCAN relaxation and search for lower states of the perfect supercell, in the DFT code (256 atoms): 74 s on one H200.", "DD-r²SCAN relaxation and search for lower states, in the DFT code, 3 runs (257 atoms): 87 to 183 s each on one H100.", "r²SCAN relaxation and search for lower states, in the DFT code, 3 runs (257 atoms): 285 to 1,152 s each on 32 vCPUs (AMD EPYC, AMD EPYC 9755, Intel Xeon)."]}